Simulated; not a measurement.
{"formula": "KNaPo5", "space_group": "Cm", "property": "plasma frequency and Fermi velocity", "method": {"name": "r²SCAN+rVV10", "program": "The DFT code and BoltzTraP2 26.3.1", "known_error": "In our tests on 28 metals, its plasma frequencies missed the measured ones by 13% in the median and were mostly too high, most of all in the magnets Fe and FeSn, at 1.7 and 2.6 times the measured."}, "notes": ["BoltzTraP2 interpolated the bands from 4514 irreducible k-points. The sums over the Fermi surface are at 300 K, without spin–orbit coupling. The plasma frequency is Drude's, unscreened. All electrons are taken to have one mean free path λ, which isn't calculated. Correlations that make electrons heavier are left out.", "The remaining notes are on the crystal's structure and ground state.", "Nearly all the compounds of Po from which the hull is built are copies of like elements' compounds, so a missing competing phase is likelier than usual."], "caution": "The crystal's structure or ground state is in some doubt; see the notes after the results.", "values": {"plasma_frequency_eV": 1.96, "rms_fermi_velocity_1e5_m_per_s": 7.31, "resistivity_times_mean_free_path_1e-16_ohm_m2": 102, "lowest_plasma_frequency_eV": 0.82, "highest_plasma_frequency_eV": 2.95, "resistivity_times_mean_free_path_along_best_axis_1e-16_ohm_m2": 50.5, "resistivity_times_mean_free_path_along_worst_axis_1e-16_ohm_m2": 383}, "structure": {"cell": {"a": 10.906, "b": 8.917, "c": 6.093, "beta": 115.5}, "sites": [["K", "2a", 0, 0, 0], ["Na", "2a", 0.4115, 0, 0.7398], ["Po", "2a", 0.7087, 0, 0.3641], ["Po", "4b", 0.1056, 0.2424, 0.6034], ["Po", "4b", 0.3041, 0.2276, 0.1413]], "relaxed_in": "r²SCAN+rVV10", "starting_structure": "a guess, made by putting other elements into another crystal's structure, with its cell estimated from like compounds, by learned potentials and a fit to DFT's volumes"}, "ground_state": {"method": "r²SCAN+rVV10", "program": "dft", "energy_above_hull_meV_per_atom": 64, "magnetic_order": "none"}, "notes_on_the_results": {"notes": ["The plasma frequency is 2.95 eV at 27° from [101], 1.49 along b and 0.82 at 7° from [10−1], with a root mean square of 1.96. On their own k-mesh, these sums have 0.11 states per eV and atom at the Fermi level.", "The resistivity times λ is 50.5 × 10⁻¹⁶ Ω m² at 28° from [101], 141 along b and 383 at 6° from [10−1], with a harmonic mean of 102.", "The remaining notes are on the crystal's structure and ground state.", "The crystal's relaxation moved far from the starting structure.", "Spin–orbit coupling takes the ground state's density of states at the Fermi level from 0.11 to 0.15 per eV per atom."]}, "run_times": {"this_property": ["r²SCAN+rVV10 single point with band energies, 10 runs (7 atoms, 175 k-points): from 43 s (bands at 89 k-points) to 6.7 min (bands at 2,257 k-points) on 16 vCPUs (Intel Xeon), summing to 27 min.", "BoltzTraP2, band interpolation and Boltzmann transport, 4 runs (7 atoms): from 4 s (4 bands, 589 irreducible k-points) to 12 s (4 bands, 1,663 irreducible k-points) on 4 vCPUs (AMD EPYC), summing to 26 s.", "BoltzTraP2, band interpolation and Boltzmann transport (7 atoms, 4 bands, 4,514 irreducible k-points): 49 s on 32 vCPUs (Intel Xeon).", "Together these used 7.7 vCPU-hours."]}}